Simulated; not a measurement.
{"formula": "InNbCl6", "space_group": "C2/m", "property": "effective masses", "method": {"name": "r²SCAN+rVV10 without spin–orbit coupling or phonons, as the bare bands' conductivity masses, averaged over each edge's carriers at 300 K", "program": "The DFT code and BoltzTraP2 26.3.1", "known_error": "In our tests against HSE06 with spin–orbit coupling, r²SCAN's mean masses were 8% off for the electrons of 12 semiconductors and 13% off for the holes of nine, which were mostly too light."}, "notes": ["A carrier's mass is the harmonic mean over directions.", "The distance to the next band is the least at one k-point, among the states within 0.1 eV of the edge.", "Coordinates of k are in the reciprocal axes of the conventional cell.", "The remaining notes are on the crystal's structure and ground state.", "The gap of a halide in r²SCAN+rVV10 is typically 25 to 35% too narrow, by our tests."], "caution": "The crystal's structure or ground state is in some doubt; see the notes after the results.", "values": {"electron_mass_mₑ": 2.7, "electron_masses_by_direction_mₑ": {"at 6° from a": 2.5, "at 6° from the normal to the ab plane": 2.6, "along b": 2.9}, "electron_density_of_states_mass_mₑ": 8.7, "effective_density_of_conduction_states_at_300_K_per_cm3": 6.4e+20, "conduction_bottom_at": "near k = (0.73, 0, 0.04)", "distance_to_the_next_conduction_band_eV": 0.0, "hole_mass_mₑ": 1.0, "hole_masses_by_direction_mₑ": {"at 2° from [101]": 0.39, "at 12° from [10−1]": 3.9, "along b": 6.1}, "hole_density_of_states_mass_mₑ": 2.7, "effective_density_of_valence_states_at_300_K_per_cm3": 1.1e+20, "valence_top_at": "zone-boundary point k = (1, 0, −0.5)", "distance_to_the_next_valence_band_eV": 0.67}, "structure": {"cell": {"a": 7.88, "b": 9.241, "c": 6.189, "beta": 107.4}, "sites": [["In", "2a", 0, 0, 0], ["Nb", "2d", 0, 0.5, 0.5], ["Cl", "4i", 0.2166, 0, 0.5558], ["Cl", "8j", 0.0994, 0.3206, 0.7811]], "relaxed_in": "r²SCAN+rVV10", "starting_structure": "a guess, made by putting other elements into a known structure and scaling its cell"}, "ground_state": {"method": "r²SCAN+rVV10", "program": "dft", "energy_above_hull_meV_per_atom": 112, "magnetic_order": "none"}, "notes_on_the_results": {"notes": ["The conduction band comes within 0.02 eV of its bottom at the zone-boundary point k = (1, 0, −0.5) too.", "The remaining notes are on the crystal's structure and ground state.", "The crystal's relaxation moved far from the starting structure.", "The crystal's strongest bonds, judged by their lengths, formed layers before its relaxation, and now form a three-dimensional network."]}, "run_times": {"this_property": ["r²SCAN+rVV10 single point with band energies, 2 runs (8 atoms, 45 k-points): 7 s (bands at 1 k-point) and 9 s (bands at 72 k-points) on 4 vCPUs (Intel Xeon).", "r²SCAN+rVV10 single point with band energies, 4 runs (8 atoms, 45 k-points): from 7 s (bands at 257 k-points) to 15 s (bands at 288 k-points) on 16 vCPUs (Intel Xeon), summing to 46 s.", "BoltzTraP2, band interpolation and Boltzmann transport (8 atoms, 5 bands, 577 irreducible k-points): 10 s on 4 vCPUs (AMD EPYC).", "Together these used 14 vCPU-minutes."]}}